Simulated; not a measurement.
{"what": "One Cl atom of 25 eV hits a rearranged form of amorphous SiO₂ with F, along the normal, as an ion from a plasma would", "aimed_at": "point 1 of an evenly scattered sequence", "series": "Other records change one of the energy, the projectile, the angle, the aim and the surface.", "method": "Born–Oppenheimer dynamics on r²SCAN forces from plane-wave PAW DFT in VASP, at a cutoff of 400 eV, with the PAW files O_GW_new, Si_GW, H_GW, F_GW_new and Cl_h, the Γ point, Gaussian smearing of 0.08 eV and no dipole correction. Our script moved the atoms by velocity Verlet, with a varying time step. The slab was relaxed in r²SCAN, to forces of 0.12 eV/Å, and starts at rest, with no thermal or zero-point motion. The Cl arrives as a neutral atom with 25 eV far from the surface, and stands for an ion that has been neutralised on its way in. It starts spin-polarised, and the total spin is free to change. The atoms at the slab's back are on weak springs, with friction and a mass of at least 16 daltons, so that they take up the shock as a deep solid would. Atoms over 6.8 Å to the side of the first contact have a weaker friction, which takes up what would have spread sideways, unless the projectile has touched them or they're off their sites. Spin-polarised states are tried as atoms come loose. They're also tried every 70 steps while a bond is broken. If a trial's state is lower, and the atom or group that gains the moment is loose, that gets the difference back as motion, having been pulled back by too high a state. Otherwise the difference is lost. Whatever comes clear of the slab is taken out of the cell, and its energy is corrected for the rest of its way by calculating it and the slab apart. The run ends 60 fs after the last atom had 1 eV or was on its way out, or at a limit of time or steps. It goes on for up to 510 fs after the hardest collision while a halogen, or a projectile heavier than He, is driven in and most of the energy is potential, since it may then rebound. If a bond has changed, an atom other than H is over 2 Å from its place, or the slab has gained or lost an atom, it's then relaxed with its back held, which is a sudden quench. Any fall to another spin state that VASP made by itself, between trials, counts in the total's error.", "surface": "The slab was cut from a glass that the learned potential PET-MAD-S 1.6 quenched from the melt, and that r²SCAN+rVV10 relaxed to zero stress. Its lower part is held, and the cut bonds there are capped with H or OH. That potential chose which silanols to condense, and annealed the top, and r²SCAN+rVV10 then chose among several forms. F took the place of every silanol's OH, and one Si bears two. This is one patch of 1.5 nm² of one glass, whose sites differ from each other and from other patches'. It has strained small rings, and hollows about 5 Å deep. Its highest filled level lies at its back. All that, and any count in its name, describes the surface as it was first made. A further search with nothing added, on learned potentials and then in DFT, found a rearranged form, which is the start here. Its energy against the first, in eV a cell, is -1.61 in r²SCAN+rVV10, -1.81 in RPBE and -1.60 in rev-vdW-DF2. Back bonds broken: 3 Si–O. New ones: 3 Si–O. A real surface needn't have this form. For this impact it was repeated sideways, to 2 times the area. The cell is Si₅₈O₁₀₈F₁₂H₁₂, over 290 Å², and 10.7 Å thick. Here only 38 atoms count as its back, and the rest are free.", "known_errors": "This is one trajectory, and no yield or mean. The first collision changes smoothly with the aim and the energy, but what leaves and what damage stays can change wholly with a shift of a few tenths of an Å, as a real surface's vibrations would bring. The surface is undamaged, where one under a plasma is soon disordered. The electrons stay in their ground state, so an ion's neutralisation energy and any heating of the electrons are left out. Along the part of its path that lies no more than 1 Å outside the slab, Lindhard and Scharff's formula puts the projectile's loss to them at 1.1 eV (4% of its energy), which is only a rough guide for so slow an atom, and ignores the slab's gap, which should lessen it. The usual cells' sizes and frictions were tested with the learned potential NEP89 and a ZBL repulsion, on 780 impacts of Ar at 25 to 75 eV on 13 surfaces, against cells of about 800 to 1,500 atoms, which for the amorphous ones were wider but no deeper. The projectile's fate was the same in 97%, and the energy that it kept differed by a mean 0.4% of the impact's. Where either cell lost an atom off its top, both lost as many in about 70%. The counts of broken bonds differed by 28% of their mean. This sort of impact hasn't been checked against measurements.", "depths": "Depths count down from the host's top, which is the highest atom of its own elements in the slab at rest, outside any loose molecule, and are negative above that. Bonds are judged by distance.", "first_atoms_near_the_line_of_flight_in_r²SCAN": [{"atom": "F", "depth_Å": 1.39, "off_the_line_by_Å": 0.56, "bonded_to": "1 Si", "its_shortest_bond_Å": 1.57, "Bader_charge_e": -0.83}, {"atom": "Si", "depth_Å": 2.26, "off_the_line_by_Å": 0.92, "bonded_to": "3 O and 1 F", "its_shortest_bond_Å": 1.57, "Bader_charge_e": 3.24}, {"atom": "O", "depth_Å": 3.13, "off_the_line_by_Å": 1.32, "bonded_to": "2 Si", "its_shortest_bond_Å": 1.61, "Bader_charge_e": -1.6}, {"atom": "O", "depth_Å": 3.16, "off_the_line_by_Å": 1.89, "bonded_to": "2 Si", "its_shortest_bond_Å": 1.62, "Bader_charge_e": -1.62}], "outcome_in_r²SCAN": "The Cl hasn't left by the end, when it's 0.9 Å beneath the host's top, with 0.1 eV of kinetic energy. Nothing leaves within 246 fs. The impact reaches the slab's back, so the slab wasn't relaxed.", "the_trajectory_in_r²SCAN": {"fs": 246, "steps": 149, "the_projectile's_greatest_depth_Å": 1.89, "its_closest_approaches_Å": {"F": 1.42, "O": 2.26, "Si": 1.77}, "greatest_kinetic_energy_of_one_of_the_slab's_atoms_eV": {"O": {"in_the_trajectory": 11.5, "from_a_head-on_collision_of_two_free_atoms": 21.43}, "Si": {"in_the_trajectory": 1.35, "from_a_head-on_collision_of_two_free_atoms": 24.66}, "F": {"in_the_trajectory": 15.01, "from_a_head-on_collision_of_two_free_atoms": 22.72}}, "where_the_energy_is_at_the_end_eV": {"the_motion_of_all_that_left": 0.0, "the_motion_of_all_that_stayed": 5.6, "potential_energy": 10.16, "taken_up_by_friction": 9.18, "lost_by_the_total's_error": 0.05}, "some_steps": {"columns": ["fs", "the projectile's depth, Å", "its kinetic energy, eV", "its nearest atom, Å", "the slab's kinetic energy, eV", "the potential energy, eV"], "rows": [[0.8, -1.8, 25.05, "F 3.24", 0.0, -0.05], [6.2, -1.17, 25.03, "F 2.62", 0.0, -0.04], [11.6, -0.55, 24.17, "F 2.01", 0.02, 0.8], [17.3, 0.08, 17.36, "F 1.50", 1.12, 6.52], [20.3, 0.34, 11.83, "F 1.42", 4.54, 8.63], [26.0, 0.71, 6.15, "F 1.73", 14.41, 4.39], [39.7, 1.2, 2.29, "Si 1.90", 13.23, 9.42], [60.7, 1.45, 0.96, "Si 2.47", 12.27, 11.66], [102.2, 1.78, 0.48, "Si 2.25", 6.07, 15.87], [140.7, 1.57, 0.88, "Si 2.24", 5.37, 13.83], [176.7, 1.08, 0.44, "Si 2.01", 5.96, 12.01], [218.7, 0.86, 0.21, "Si 2.09", 5.65, 10.82]]}}, "the_hardest_collision": {"about": "The step with the greatest force on the projectile, before anything had left. Its potential energy counts from the slab at rest and the projectile far away, and is a single point in each method on r²SCAN's structures.", "fs": 20.3, "depth_Å": 0.34, "nearest_atom": "F", "distance_Å": 1.42, "r²SCAN_force_eV_per_Å": 25.0, "the_projectile's_kinetic_energy_eV": 11.83, "potential_energy_eV": {"r²SCAN": 8.63, "r²SCAN+rVV10": 8.49, "PBEsol": 7.92, "RPBE": 8.92}, "the_methods'_spread": "1.00 eV, which is 4% of the impact's energy"}, "starting_structure": {"about": "36 atoms at and beneath the first contact, relaxed in r²SCAN. All places are in Cartesian Å, with x and y from the aim, and z from the host's top. The line of flight crosses x = y = 0 at z = 2.78.", "cell": [[11.864, 12.041, 0.0], [-12.232, 12.041, 0.0], [0.0, 0.0, 24.7]], "r²SCAN_gap_on_these_k-points_eV": 6.52, "atoms": ["F 4.53 1.48 0.84", "F 0.33 4.23 0.21", "O 2.47 2.71 0.00", "F -3.18 -2.47 0.00", "F 0.85 -3.90 -0.19", "Si 3.93 2.18 -0.43", "Si 1.18 3.33 -0.76", "O -1.56 -4.11 -1.17", "O 0.21 2.14 -1.27", "Si -2.95 -3.28 -1.33", "F 0.36 -0.43 -1.39", "Si 0.03 -4.22 -1.49", "O 3.81 1.10 -1.64", "O 1.75 4.20 -1.99", "Si 0.29 0.87 -2.26", "O -2.91 -2.21 -2.56", "O 0.44 -3.18 -2.65", "O -1.08 0.76 -3.13", "Si 3.25 0.81 -3.13", "O 1.63 0.96 -3.16", "O -3.22 2.38 -3.39", "O 3.68 -0.69 -3.55", "O 3.67 -3.30 -3.79", "O -2.25 -4.27 -3.90", "Si -2.48 -2.68 -4.05", "Si -1.85 1.82 -4.07", "O 3.90 1.86 -4.19", "Si 0.32 -2.80 -4.21", "O -0.73 2.95 -4.32", "O -1.07 -1.99 -4.44", "Si 3.19 -1.93 -4.48", "O 1.57 -1.85 -4.59", "Si -0.68 4.52 -4.67", "O 0.31 -4.16 -5.13", "O -2.38 1.22 -5.46", "O -0.77 0.17 -7.22"]}, "run_times": ["r²SCAN relaxation in VASP, 2 runs (190 atoms): 3,731 to 4,796 s each on 32 vCPUs (AMD EPYC, Intel Xeon).", "single points of a free atom or molecule in VASP, in several spin states (r²SCAN) (1 atoms): 28 s on 16 vCPUs (AMD EPYC).", "a leg of a r²SCAN trajectory in VASP, 6 runs (191 atoms): 7,377 to 7,565 s each on 32 vCPUs (AMD EPYC, Intel Xeon).", "single points in VASP (r²SCAN, r²SCAN+rVV10, PBEsol, RPBE), 2 runs (190 to 191 atoms): 1,447 to 1,822 s each on 32 vCPUs (AMD EPYC, Intel Xeon).", "single points of a free atom or molecule in VASP, in several spin states (r²SCAN, r²SCAN+rVV10, PBEsol, RPBE) (1 atoms): 68 s on 16 vCPUs (AMD EPYC).", "r²SCAN single point in VASP, with Bader's charges by critic2 (190 atoms): 680 s on 32 vCPUs (AMD EPYC)."]}